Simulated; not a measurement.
{"material": "amorphous Al₅₅Si₄₅ oxynitride with 28% N", "family": "silicate, aluminate and oxynitride glasses", "design": {"Al": 55, "Mg": 0, "Sr": 0, "La": 0, "Y": 0, "Sc": 0, "Ta": 0, "Ti": 0, "nitrogen": 28}, "nominal_atomic_percent": {"Al": 21.89, "Si": 17.91, "O": 43.35, "N": 16.86}, "method": "One small cell of this glass, which a learned potential quenched from the melt. r²SCAN in the DFT code relaxed the atoms without spin, in a cell whose volume the potential had set, and HSE06 was run on the result. A gap lies between a cell's highest filled and lowest empty levels at Γ, so tail and defect states count. The formation energy is from the elements' crystals and O₂ and N₂ molecules, with no correction. The quench is many orders of magnitude faster than any real melt's, and the glass has no hydrogen or pores, so a deposited film may be denser or lighter. This composition may crystallise, unmix or lose nitrogen when it is really melted.", "check_against_measurements": "None of these values has been checked against measurements.", "atoms_in_the_cell": {"Al": 17, "N": 13, "O": 34, "Si": 14}, "shows_crystalline_order": false, "formation_energy_ev_per_atom": -2.435, "r2scan_gap_ev": 3.363, "hse06_gap_ev": 4.314, "relaxation": {"converged": true, "steps": 6, "energy_change_ev": -0.129, "largest_force_left_ev_per_angstrom": 0.043}, "structure_from_the_learned_potential": {"cubic_cell_side_angstrom": 9.797, "positions_angstrom": {"Al": [[0.215, 5.086, 3.627], [7.459, 4.267, 5.452], [1.602, 1.649, 6.997], [3.974, 0.883, 3.281], [6.289, 9.654, 5.953], [2.947, 6.504, 3.989], [8.861, 0.342, 1.202], [6.153, 7.047, 4.697], [3.124, 3.523, 5.146], [3.481, 3.069, 1.991], [7.541, 4.11, 8.658], [1.667, 8.537, 2.029], [8.017, 1.909, 3.691], [2.821, 5.953, 0.8], [6.159, 1.782, 1.248], [5.651, 6.669, 7.313], [5.268, 6.533, 1.934]], "N": [[1.173, 6.079, 7.062], [7.405, 8.165, 3.84], [7.857, 9.06, 6.896], [2.008, 4.999, 4.563], [4.469, 1.574, 1.672], [7.143, 3.532, 3.759], [5.712, 8.374, 1.662], [9.203, 4.356, 2.15], [7.365, 0.808, 2.275], [6.333, 7.741, 8.682], [4.141, 4.624, 1.12], [6.812, 3.461, 0.675], [0.14, 9.146, 4.929]], "O": [[5.444, 1.144, 6.749], [0.016, 6.777, 3.729], [5.366, 0.055, 4.023], [9.111, 4.718, 8.449], [2.327, 8.45, 7.832], [4.705, 6.529, 3.685], [2.508, 7.76, 5.306], [6.651, 5.793, 5.87], [7.027, 3.343, 7.034], [8.147, 9.524, 9.597], [9.088, 7.321, 8.662], [4.56, 3.568, 6.093], [7.726, 0.956, 5.125], [4.209, 6.985, 0.378], [2.353, 1.24, 8.46], [4.937, 2.93, 8.675], [9.316, 4.556, 5.341], [1.783, 3.344, 6.442], [2.503, 9.47, 3.368], [3.899, 6.34, 7.175], [2.418, 0.725, 5.728], [3.42, 2.523, 3.775], [1.376, 5.991, 9.702], [9.607, 1.851, 0.826], [6.792, 5.741, 2.111], [1.944, 9.169, 0.507], [1.797, 3.354, 1.767], [9.691, 8.871, 2.274], [9.751, 2.077, 3.383], [5.51, 8.039, 5.991], [9.731, 1.339, 6.85], [6.058, 5.175, 8.688], [4.331, 9.472, 9.228], [2.372, 6.904, 2.332]], "Si": [[0.285, 2.874, 1.961], [2.733, 9.585, 8.981], [1.835, 9.297, 4.912], [7.484, 4.297, 2.23], [0.256, 6.041, 8.555], [2.541, 7.134, 6.958], [6.458, 9.236, 2.878], [7.873, 8.424, 8.455], [5.238, 8.279, 0.035], [5.291, 4.14, 9.745], [5.424, 2.683, 7.106], [9.088, 8.19, 3.74], [8.915, 0.225, 6.06], [1.036, 4.77, 6.014]]}}, "structure_relaxed_by_dft": {"cubic_cell_side_angstrom": 9.797, "positions_angstrom": {"Al": [[0.226, 5.062, 3.586], [7.445, 4.253, 5.443], [1.589, 1.656, 7.024], [4.001, 0.877, 3.28], [6.297, 9.645, 5.952], [2.945, 6.519, 3.996], [8.877, 0.326, 1.18], [6.157, 7.053, 4.713], [3.109, 3.489, 5.127], [3.469, 3.043, 1.949], [7.546, 4.106, 8.662], [1.667, 8.522, 2.021], [8.068, 1.92, 3.703], [2.832, 5.918, 0.788], [6.187, 1.799, 1.303], [5.64, 6.679, 7.327], [5.289, 6.567, 1.937]], "N": [[1.155, 6.086, 7.059], [7.403, 8.166, 3.849], [7.854, 9.046, 6.894], [2.019, 4.994, 4.55], [4.489, 1.568, 1.668], [7.166, 3.538, 3.746], [5.718, 8.397, 1.66], [9.209, 4.361, 2.087], [7.403, 0.812, 2.292], [6.322, 7.746, 8.683], [4.149, 4.6, 1.117], [6.814, 3.458, 0.665], [0.137, 9.155, 4.93]], "O": [[5.449, 1.137, 6.755], [9.777, 6.744, 3.771], [5.393, 0.058, 4.03], [9.117, 4.719, 8.454], [2.264, 8.472, 7.83], [4.705, 6.536, 3.688], [2.511, 7.765, 5.313], [6.653, 5.792, 5.868], [7.018, 3.343, 7.035], [8.092, 9.552, 9.591], [9.088, 7.338, 8.69], [4.547, 3.548, 6.072], [7.747, 0.988, 5.147], [4.217, 6.977, 0.407], [2.35, 1.262, 8.488], [4.928, 2.926, 8.663], [9.329, 4.527, 5.323], [1.78, 3.344, 6.427], [2.502, 9.463, 3.374], [3.881, 6.36, 7.209], [2.412, 0.723, 5.751], [3.379, 2.498, 3.747], [1.387, 6.002, 9.694], [9.654, 1.823, 0.8], [6.797, 5.754, 2.116], [1.918, 9.185, 0.51], [1.801, 3.403, 1.755], [9.692, 8.839, 2.278], [9.792, 2.113, 3.369], [5.494, 8.031, 5.998], [9.728, 1.315, 6.89], [6.062, 5.171, 8.688], [4.307, 9.446, 9.206], [2.357, 6.883, 2.336]], "Si": [[0.295, 2.878, 1.929], [2.717, 9.593, 8.978], [1.825, 9.314, 4.913], [7.5, 4.319, 2.225], [0.244, 6.056, 8.562], [2.52, 7.147, 6.968], [6.482, 9.249, 2.875], [7.859, 8.428, 8.459], [5.227, 8.277, 0.034], [5.287, 4.135, 9.733], [5.418, 2.674, 7.105], [9.092, 8.176, 3.753], [8.909, 0.225, 6.075], [1.032, 4.779, 6.003]]}}, "run_times": ["a learned potential's quench at 7 K/ps in LAMMPS, 4 melts to a run, 4 runs (400 to 402 atoms): 3,743 to 3,953 s each on 4 vCPUs (AMD EPYC).", "a learned potential's quench of 6 small cells in LAMMPS (78 atoms): 252 s on 4 vCPUs (AMD EPYC).", "r²SCAN relaxation, 6 runs (78 to 80 atoms): 16 to 34 s each on 16 vCPUs (AMD EPYC).", "r²SCAN single point, 6 runs (78 to 80 atoms): 5 to 9 s each on 16 vCPUs (AMD EPYC, Intel Xeon).", "HSE06 single point, 6 runs (78 to 80 atoms): 11 to 33 s each on 16 vCPUs (AMD EPYC, Intel Xeon)."]}